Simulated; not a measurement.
{"series": "Adsorption of light diatomic gases on amorphous Al₂O₃ with 7.2 OH per nm²", "what_changes": "the molecule", "about": "These values are gathered from the members' own records, and the series may have further members that aren't given here. A pair of members is compared in the methods that have both. The methods disagree on it if two put it in opposite orders, each by more than any stated margin, and it's otherwise too close to tell if one is within that margin. Signs are counted likewise. A percentage is null where the mean size is within the margin. Agreement between methods doesn't show that they're right.", "quantities": [{"quantity": "adsorption energy, in eV", "methods_and_checks": ["Plane-wave PAW DFT, with one adsorbate in a periodic slab's cell. A learned potential proposed the poses, r²SCAN+rVV10 relaxed the best, and the other functionals took its lowest structure, which they relaxed again on metals and left as it was elsewhere, so another form may be lower in them. Each value is for the lowest structure found in which the adsorbate stays whole, counted from the clean slab and the free adsorbate, and is negative for binding. A member that reacted in every start, or in effect in its lowest structure, is missing. Reactions weren't searched for and no barrier was calculated, so a member with no remark on a lower product may be only metastable too. Members can also differ in their cell, as each one's coverage shows, and unlike surfaces in their slab's thickness and in how fully they're ended."], "members": [{"member": "H2", "note": "0.9 per nm²; no bond to the surface, reaching below the outermost atoms; counted from a metastable form of the clean slab; its class is unchecked against measurements", "r²SCAN+rVV10": -0.13, "rev-vdW-DF2": -0.1, "RPBE-D3": -0.13, "HSE06-D3": -0.14, "ωB97M-V": -0.15}, {"member": "N2", "note": "0.9 per nm²; N partly bonded to the surface's Al at 2.39 Å; counted from a metastable form of the clean slab; its class is unchecked against measurements", "r²SCAN+rVV10": -0.22, "rev-vdW-DF2": -0.18, "RPBE-D3": -0.15, "HSE06-D3": -0.2, "ωB97M-V": -0.22}, {"member": "CO", "note": "0.9 per nm²; C bonded to the surface's Al at 2.26 Å; counted from a metastable form of the clean slab; its class is unchecked against measurements", "r²SCAN+rVV10": -0.4, "rev-vdW-DF2": -0.35, "RPBE-D3": -0.31, "HSE06-D3": -0.37, "ωB97M-V": -0.33}, {"member": "NO", "note": "0.9 per nm²; N bonded to the surface's Al at 2.27 Å; counted from a metastable form of the clean slab; its class is unchecked against measurements", "r²SCAN+rVV10": -0.4, "rev-vdW-DF2": -0.35, "RPBE-D3": -0.29, "HSE06-D3": -0.3, "ωB97M-V": -0.32}, {"member": "O2", "note": "0.9 per nm²; no bond to the surface, reaching below the outermost atoms; counted from a metastable form of the clean slab; its class is unchecked against measurements", "r²SCAN+rVV10": -0.22, "rev-vdW-DF2": -0.13, "RPBE-D3": -0.1, "HSE06-D3": -0.12, "ωB97M-V": -0.2}], "agreement": {"margin": 0.05, "all methods": {"on_each_member's_sign": {"agree": 5, "disagree": 0}, "on_each_pair's_order": {"agree": 6, "disagree": 0, "too_close_to_tell": 4}}, "rev-vdW-DF2 against r²SCAN+rVV10": {"on_each_member's_sign": {"agree": 5, "disagree": 0}, "on_each_pair's_order": {"agree": 7, "disagree": 0, "too_close_to_tell": 3}, "mean_difference": 0.052, "mean_absolute_difference_as_percent_of_the_mean_size": 19.0, "mean_absolute_difference_in_changes_between_members_as_percent_of_their_mean_size": 18.1}, "RPBE-D3 against r²SCAN+rVV10": {"on_each_member's_sign": {"agree": 5, "disagree": 0}, "on_each_pair's_order": {"agree": 6, "disagree": 0, "too_close_to_tell": 4}, "mean_difference": 0.078, "mean_absolute_difference_as_percent_of_the_mean_size": 28.5, "mean_absolute_difference_in_changes_between_members_as_percent_of_their_mean_size": 38.9}, "HSE06-D3 against r²SCAN+rVV10": {"on_each_member's_sign": {"agree": 5, "disagree": 0}, "on_each_pair's_order": {"agree": 7, "disagree": 0, "too_close_to_tell": 3}, "mean_difference": 0.048, "mean_absolute_difference_as_percent_of_the_mean_size": 19.0, "mean_absolute_difference_in_changes_between_members_as_percent_of_their_mean_size": 41.7}, "ωB97M-V against r²SCAN+rVV10": {"on_each_member's_sign": {"agree": 5, "disagree": 0}, "on_each_pair's_order": {"agree": 7, "disagree": 0, "too_close_to_tell": 3}, "mean_difference": 0.03, "mean_absolute_difference_as_percent_of_the_mean_size": 13.9, "mean_absolute_difference_in_changes_between_members_as_percent_of_their_mean_size": 37.5}}}]}